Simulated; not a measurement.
{"formula": "FrHgF4", "space_group": "C2/c", "property": "Bader charges", "method": {"name": "r²SCAN, with Bader's analysis of the density", "program": "our DFT code", "known_error": "In our tests on over 100 crystals, our DFT code's and VASP's mean charges of an element differed by 0.01 e in the median, and by about 0.3 e at most, in perchlorates, where our DFT code's match a calculation with all the electrons."}, "notes": ["A Bader charge is not an oxidation state: in a salt it's usually smaller, and in an alloy it also counts how the atoms share the space.", "Our own script averages the atoms' charges, and gives any maximum of the density on a bond between two like atoms of a non-metal or metalloid to those atoms.", "The values leave out spin–orbit coupling.", "The remaining notes are on the crystal's structure and ground state.", "Nearly all the compounds of Fr from which the hull is built are copies of like elements' compounds, so a missing competing phase is likelier than usual.", "r²SCAN can choose the wrong magnetic order, or give one to a crystal that really has none."], "caution": "The crystal's structure or ground state is in some doubt; see the notes after the results.", "structure": {"cell": {"a": 14.387, "b": 6.296, "c": 6.008, "beta": 113.63}, "sites": [["Fr", "4e", 0, 0.2278, 0.25], ["Hg", "4c", 0.25, 0.25, 0], ["F", "8f", 0.1032, 0.3416, 0.8135], ["F", "8f", 0.1963, -0.0405, 0.689]], "relaxed_in": "r²SCAN", "starting_structure": "a guess, made by putting other elements into another crystal's structure, with its cell estimated from like compounds, by learned potentials and a fit to DFT's volumes"}, "values": {"mean_charges_e": {"Fr": 0.96, "Hg": 1.6, "F": -0.64}, "mean_basin_volumes_Å3": {"Fr": 39.8, "Hg": 17.0, "F": 16.5}}, "ground_state": {"method": "r²SCAN", "program": "our DFT code", "energy_above_hull_meV_per_atom": 0, "magnetic_order": "antiferromagnetic"}, "notes_on_the_results": {"notes": ["The remaining notes are on the crystal's structure and ground state.", "The crystal's relaxation moved far from the starting structure.", "At its size, the gap in r²SCAN is typically 20 to 40% too narrow, by our tests, and can be under half the real one."]}, "run_times": {"this_property": ["Our DFT code, r²SCAN single point with Bader charges (24 atoms, 72 k-points, spin-polarised): 24 s on 16 vCPUs (AMD EPYC)."]}}